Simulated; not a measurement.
{"series": "The 180° wall on (100), with the tetragonal pattern reversed and the polar layers in register, moving so that the threefold oxygens pass through the cations' plane, into the next tetrahedron along c, with Al in place of a cation, with a charge of −1, at (0, 0, 0) of the non-polar parent's cell, in a supercell of 192 sites", "what_changes": "the crystal", "about": "These values are gathered from the members' own records, and the series may have further members that aren't given here. A pair of members is compared in the methods that have both. The methods disagree on it if two put it in opposite orders, each by more than any stated margin, and it's otherwise too close to tell if one is within that margin. Signs are counted likewise. A percentage is null where the mean size is within the margin. Agreement between methods doesn't show that they're right.", "quantities": [{"quantity": "the defect's binding energy to the wall, in eV", "methods_and_checks": ["Plane-wave PAW DFT at 0 K in the DFT code. The structures are r²SCAN+rVV10's, and the other methods are single points on those, scaled to their own lattices. No measured binding energy was found. In cells of 1.5 to 2.25 times the area, those of 54 cases in wurtzites changed on average by 7% of their mean size (one more took another form), three in PbTiO₃ by 27% and nine in HfO₂ by 23%."], "members": [{"member": "HfO₂", "note": "From 2 of its places all or part of the flat wall leant or moved, as it relaxed or in the search for lower forms. At its lowest place the wall is partway through a step. Holding it there costs more for a larger area, so the binding depends on the defects' spacing.", "r²SCAN+rVV10": 0.297, "r²SCAN": 0.277, "PBEsol": 0.277, "LDA": 0.326, "HSE06": 0.279}, {"member": "Hf₀.₅Zr₀.₅O₂ (ordered, in planes that alternate along c)", "note": "From 2 of its places all or part of the flat wall leant or moved, as it relaxed or in the search for lower forms. At its lowest place the wall is partway through a step. Holding it there costs more for a larger area, so the binding depends on the defects' spacing.", "r²SCAN+rVV10": 0.271, "r²SCAN": 0.252, "PBEsol": 0.256, "LDA": 0.307, "HSE06": 0.261}, {"member": "ZrO₂", "note": "From 3 of its places all or part of the flat wall leant or moved, as it relaxed or in the search for lower forms. At its lowest place the wall is partway through a step. Holding it there costs more for a larger area, so the binding depends on the defects' spacing.", "r²SCAN+rVV10": 0.249, "r²SCAN": 0.225, "PBEsol": 0.234, "LDA": 0.3, "HSE06": 0.219}], "agreement": {"margin": 0.02, "all methods": {"on_each_member's_sign": {"agree": 3, "disagree": 0}, "on_each_pair's_order": {"agree": 1, "disagree": 0, "too_close_to_tell": 2}}, "r²SCAN against r²SCAN+rVV10": {"on_each_member's_sign": {"agree": 3, "disagree": 0}, "on_each_pair's_order": {"agree": 3, "disagree": 0}, "mean_difference": -0.021, "mean_absolute_difference_as_percent_of_the_mean_size": 7.7, "mean_absolute_difference_in_changes_between_members_as_percent_of_their_mean_size": 10.4}, "PBEsol against r²SCAN+rVV10": {"on_each_member's_sign": {"agree": 3, "disagree": 0}, "on_each_pair's_order": {"agree": 3, "disagree": 0}, "mean_difference": -0.0167, "mean_absolute_difference_as_percent_of_the_mean_size": 6.1, "mean_absolute_difference_in_changes_between_members_as_percent_of_their_mean_size": 10.4}, "LDA against r²SCAN+rVV10": {"on_each_member's_sign": {"agree": 3, "disagree": 0}, "on_each_pair's_order": {"agree": 1, "disagree": 0, "too_close_to_tell": 2}, "mean_difference": 0.0387, "mean_absolute_difference_as_percent_of_the_mean_size": 14.2, "mean_absolute_difference_in_changes_between_members_as_percent_of_their_mean_size": 45.8}, "HSE06 against r²SCAN+rVV10": {"on_each_member's_sign": {"agree": 3, "disagree": 0}, "on_each_pair's_order": {"agree": 2, "disagree": 0, "too_close_to_tell": 1}, "mean_difference": -0.0193, "mean_absolute_difference_as_percent_of_the_mean_size": 7.1, "mean_absolute_difference_in_changes_between_members_as_percent_of_their_mean_size": 41.7}}}, {"quantity": "the highest climb to pass the defect, in the harder direction, less the clean wall's barrier, in eV", "methods_and_checks": ["Plane-wave PAW DFT at 0 K in the DFT code. The structures are r²SCAN+rVV10's, and the other methods are single points on those, scaled to their own lattices. These barriers are for a periodic cell, and none has been checked against a measurement. In AlN eight defects' effects on one changed by 100% of their mean size, on average, in a cell of twice the area."], "members": [{"member": "HfO₂", "note": "From 2 of its places all or part of the flat wall leant or moved, as it relaxed or in the search for lower forms. At its lowest place the wall is partway through a step. Holding it there costs more for a larger area, so the binding depends on the defects' spacing.", "r²SCAN+rVV10": 0.443, "r²SCAN": 0.433, "PBEsol": 0.443, "LDA": 0.487, "HSE06": 0.434}, {"member": "Hf₀.₅Zr₀.₅O₂ (ordered, in planes that alternate along c)", "note": "From 2 of its places all or part of the flat wall leant or moved, as it relaxed or in the search for lower forms. At its lowest place the wall is partway through a step. Holding it there costs more for a larger area, so the binding depends on the defects' spacing.", "r²SCAN+rVV10": 0.428, "r²SCAN": 0.421, "PBEsol": 0.434, "LDA": 0.478, "HSE06": 0.428}, {"member": "ZrO₂", "note": "From 3 of its places all or part of the flat wall leant or moved, as it relaxed or in the search for lower forms. At its lowest place the wall is partway through a step. Holding it there costs more for a larger area, so the binding depends on the defects' spacing.", "r²SCAN+rVV10": 0.402, "r²SCAN": 0.391, "PBEsol": 0.413, "LDA": 0.463, "HSE06": 0.398}], "agreement": {"margin": 0.02, "all methods": {"on_each_member's_sign": {"agree": 3, "disagree": 0}, "on_each_pair's_order": {"agree": 1, "disagree": 0, "too_close_to_tell": 2}}, "r²SCAN against r²SCAN+rVV10": {"on_each_member's_sign": {"agree": 3, "disagree": 0}, "on_each_pair's_order": {"agree": 2, "disagree": 0, "too_close_to_tell": 1}, "mean_difference": -0.00933, "mean_absolute_difference_as_percent_of_the_mean_size": 2.2, "mean_absolute_difference_in_changes_between_members_as_percent_of_their_mean_size": 9.8}, "PBEsol against r²SCAN+rVV10": {"on_each_member's_sign": {"agree": 3, "disagree": 0}, "on_each_pair's_order": {"agree": 2, "disagree": 0, "too_close_to_tell": 1}, "mean_difference": 0.00567, "mean_absolute_difference_as_percent_of_the_mean_size": 1.3, "mean_absolute_difference_in_changes_between_members_as_percent_of_their_mean_size": 26.8}, "LDA against r²SCAN+rVV10": {"on_each_member's_sign": {"agree": 3, "disagree": 0}, "on_each_pair's_order": {"agree": 1, "disagree": 0, "too_close_to_tell": 2}, "mean_difference": 0.0517, "mean_absolute_difference_as_percent_of_the_mean_size": 12.2, "mean_absolute_difference_in_changes_between_members_as_percent_of_their_mean_size": 41.5}, "HSE06 against r²SCAN+rVV10": {"on_each_member's_sign": {"agree": 3, "disagree": 0}, "on_each_pair's_order": {"agree": 2, "disagree": 0, "too_close_to_tell": 1}, "mean_difference": -0.00433, "mean_absolute_difference_as_percent_of_the_mean_size": 1.0, "mean_absolute_difference_in_changes_between_members_as_percent_of_their_mean_size": 22.0}}}]}